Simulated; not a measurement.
{"material": "P3₁21 BaZnO₂(10-10) on Pnma Ca₃SiO(110)", "family": "junctions of semiconductors and insulators", "design": {"substrate": "Ca3SiO", "film": "BaZnO2", "fit": 1}, "method": "One abrupt interface between two stoichiometric slabs in vacuum, at 0 K, with the film strained to the substrate. Indices are on the axes of each space group's standard setting. Each crystal was relaxed beforehand in r²SCAN+rVV10 in VASP. The learned potential PET-MAD ranked its faces and endings, and with D3 chose the arrangement, and but for magnetic metals and some other magnets set the film's thinning and inner displacements and each slab's far face, which DFT holds as they are. r²SCAN+rVV10 in our DFT code (PAW, 480 eV, dipole correction) relaxed up to 6 Å on each side of the interface, and the same atoms of each slab alone, for up to three pairs of endings. The values are those of the pair with the highest work of separation less the cost of its two cuts, which is the potential's less what the bare slabs gain in DFT. Band edges are those of the unstrained bulk crystals in HSE06, plus any spin–orbit shift from r²SCAN in VASP, lined up by the atoms' potentials in each slab's middle, and followed to the interface along any field there.", "check_against_measurements": {"summary": "The valence offsets were compared with published measurements on 103 pairs, whatever face was measured, and the conduction offsets on 40, many of them derived from measured gaps. They were 0.91 and 0.93 eV off (root mean square). Half of the valence offsets were within 0.38 eV, but 19 missed by over 1 eV, and the worst by 3.9 eV. Sorted afterwards, those with a face that is said to be made neutral by a partly filled plane, or with a warning of a field, did no better than predicting no change, and those with a gap of over 6 eV were about 1.2 eV off. The work and the dipole are unchecked. About a fifth of the library was added after this comparison: most of its magnets, ordered alloys and semimetals, every crystal of over 24 atoms, and those with Pr, Nd or a noble gas.", "properties": {"valence offset": {"bar": "missed, with a mean error in a change of 0.92 eV, against a bar of 0.35 and 1.76 for predicting no change", "least_change_taken_as_resolved": "0.95 eV"}, "conduction offset": {"bar": "missed, with a mean error in a change of 0.70 eV, against a bar of 0.35 and 1.42 for predicting no change", "least_change_taken_as_resolved": "0.95 eV"}}}, "warnings": ["Nothing tests how far the two crystals would react in time, or whether this interface could be grown. Other faces, endings or oxygen contents can give very different values."], "caution": "Some of these results are doubtful; see the notes after them.", "substrate": {"formula": "Ca3SiO", "space_group": "Pnma", "lattice_lengths_A": [6.632, 9.374, 6.652], "face": "(110)", "cells_in_the_ending": 1, "outer_planes_before_relaxing": "Ca₃Si, O₂ at 1.4 Å, Ca₆Si₂ at 2.8 Å (the cut goes through a plane of Ca₆Si₂, and leaves it partly filled, with Ca₃Si)", "on_the_relaxed_bare_face": "each element's outermost atom lies at a depth of 0.0 Å for Ca, 0.1 Å for Si and 1.3 Å for O", "hse06_gap_eV": 0.55, "r2scan_rvv10_gap_without_spin_orbit_coupling_eV": 0.27, "spin_orbit_coupling_included": false, "bare_ionisation_energy_eV": 2.55, "bare_electron_affinity_eV": 2.0}, "film": {"formula": "BaZnO2", "space_group": "P3_121", "lattice_lengths_A": [5.863, 5.863, 6.701], "face": "(10-10)", "cells_in_the_ending": 1, "outer_planes_before_relaxing": "ZnO, ZnO at 0.8 Å, BaO at 1.3 Å, O at 2.3 Å", "on_the_relaxed_bare_face": "each element's outermost atom lies at a depth of 0.0 Å for O, 0.4 Å for Zn and 1.2 Å for Ba", "note": "The lattice lengths are the unstrained crystal's, and the bare levels the strained film's.", "hse06_gap_eV": 3.98, "r2scan_rvv10_gap_without_spin_orbit_coupling_eV": 2.82, "spin_orbit_coupling_included": true, "bare_ionisation_energy_eV": 6.3, "bare_electron_affinity_eV": 2.32}, "fit": "2 cells of BaZnO₂(10-10) on 1 of Ca₃SiO(110), with [0001] along [001], in 76.4 Å² and 186 atoms; the film is strained by −0.7% and −2.1% in the plane and +1.8% along its normal", "values": {"valence_offset_eV": -3.67, "conduction_offset_eV": -0.24, "work_of_separation_J_per_m2": 2.02, "shortest_distance_across_A": 2.02, "interface_dipole_eV": 0.08, "alignment": "staggered (type II), with the lower conduction edge in BaZnO₂ and the higher valence edge in Ca₃SiO"}, "standard_errors": {"work_of_separation_J_per_m2": 0.01, "valence_offset_eV": 0.2, "conduction_offset_eV": 0.2, "interface_dipole_eV": 0.2}, "definitions": {"valence_offset_eV": "The film's valence edge less the substrate's.", "conduction_offset_eV": "The film's conduction edge less the substrate's.", "work_of_separation_J_per_m2": "The energy to part the interface into two relaxed slabs, with the film still strained.", "shortest_distance_across_A": "The shortest distance between an atom of the substrate and one of the film.", "interface_dipole_eV": "How far joining raises the film's levels against the substrate's, from where a common vacuum level puts them.", "standard_errors": "Rough allowances for tied endings, a field in a slab, charge in r²SCAN's bands or a semimetal's gap on the k-mesh. They aren't statistical, and leave out the method's own error."}, "search": ["the learned potential PET-MAD, with D3's dispersion, relaxed 108 placings of 9 pairs of endings, and has a work of separation of 2.12 J/m² for this one", "Ca₃SiO ends, before relaxing and in one cell of its face, in Ca₃Si, O₂ at 1.4 Å, Ca₆Si₂ at 2.8 Å (the cut goes through a plane of Ca₆Si₂, and leaves it partly filled, with Ca₃Si)", "BaZnO₂ ends, before relaxing and in one cell of its face, in ZnO, ZnO at 0.8 Å, BaO at 1.3 Å, O at 2.3 Å", "BaZnO₂ is chiral, and the search may have laid it in either hand"], "other_endings": ["in the same DFT with Ca₃SiO ending in Ca₃Si, O₂ at 1.5 Å, Ca₆Si₂ at 2.8 Å (the cut goes through a plane of Ca₆Si₂, and leaves it partly filled, with Ca₃Si), which ranks 0.01 J/m² behind: valence offset −3.64 eV, conduction offset −0.21 eV, dipole +0.11 eV and work of separation 2.03 J/m², with a bare ionisation energy of 2.55 eV for Ca₃SiO and Zn–O nearest across (its joined cell's furthest atom, of Ca, moved 1.35 Å; less sure, for a field in a slab, a rearranged joined cell and the start of a reaction or of mixing)", "in the same DFT with Ca₃SiO ending in Ca₃Si, O₂ at 1.4 Å, Ca₆Si₂ at 2.7 Å (the cut goes through a plane of Ca₆Si₂, and leaves it partly filled, with Ca₃Si) and BaZnO₂ ending in O, BaZn at 0.6 Å, O at 1.3 Å, BaO at 2.3 Å, which ranks 0.38 J/m² behind: valence offset −2.86 eV, conduction offset +0.57 eV, dipole −0.19 eV and work of separation 1.72 J/m², with a bare ionisation energy of 2.67 eV for Ca₃SiO, a bare ionisation energy of 5.34 eV for BaZnO₂ and O–Ca nearest across (its joined cell's furthest atom, of Ca, moved 2.89 Å; less sure, for next to no gap in the joined cell, a rearranged joined cell and the start of a reaction or of mixing)", "another pair of endings ties with the first, in this ranking or in the potential's alone, so its values could have come first"], "bonding": "shortest distance across 2.02 Å (Zn–O, the film's atom first); contacts within 1.17 times their covalent radii and 0.7 Å of both atoms' shortest: Zn–O 1.3 per nm² at 2.02 Å, O–Ca 10.5 per nm² at 2.15–2.68 Å, Zn–Si 2.6 per nm² at 2.40–2.50 Å, Zn–Ca 5.2 per nm² at 2.78–3.09 Å, Ba–Ca 1.3 per nm² at 4.08 Å", "structure": {"cell_A": [[6.652, 0.0, 0.0], [0.0, 11.483, 0.0], [0.0, 0.0, 57.6]], "symbols": "Ca Ca Si Ca O O Ca Ca Si Ca Ca Si Ca Ca O O Ca Ca Si Ca Ca Si Ca Ca O O Ca Ca Si Ca Ca Si Ca Ca O O Ca Ca Si Ca Ca Si Ca Ca O O Ca Ca Si Ca Ca Si Ca Ca O O Ca Ca Si Ca Ca Si Ca Ca O O Ca Ca Si Ca Ca Si Ca Ca O O Ca Ca Si Ca Ca Si Ca Ca O O Ca Si Ca Ca Ba O O Ba Zn O O Ba Zn O O Zn Ba O O Ba Zn O O Ba Zn O O Zn Ba O O Ba Zn O O Ba Zn O O Zn Ba O O Ba Zn O O Ba Zn O O Zn Ba O O Ba Zn O O Ba Zn O O Zn Ba O O Ba Zn O O Ba Zn O O Zn Ba O O Ba Zn O O Ba Zn O O Zn Ba O O Ba Zn O O Ba Zn O O Zn", "substrate_atoms": 90, "positions_from_the_learned_potential_A": [[5.4, 5.03, 6.72], [2.93, 7.65, 6.52], [6.51, 7.64, 6.61], [5.4, 10.34, 6.54], [6.63, 11.4, 7.91], [3.45, 5.81, 7.78], [1.7, 1.02, 8.67], [4.79, 7.08, 9.17], [6.56, 3.7, 9.21], [0.45, 9.51, 9.03], [3.51, 3.98, 9.22], [3.44, 9.74, 9.06], [1.38, 6.29, 8.93], [5.17, 0.86, 9.29], [3.3, 1.93, 10.35], [0.04, 7.64, 10.46], [1.58, 2.89, 11.62], [5.19, 8.86, 11.78], [3.32, 5.71, 11.79], [3.07, 11.46, 11.69], [6.44, 5.73, 11.77], [0.03, 0.03, 11.87], [1.83, 8.36, 11.76], [4.95, 2.76, 11.88], [0.0, 3.82, 13.11], [3.33, 9.56, 13.11], [1.71, 4.88, 14.34], [4.95, 10.67, 14.41], [0.0, 7.64, 14.45], [0.22, 1.9, 14.46], [3.54, 7.65, 14.47], [3.33, 1.92, 14.48], [1.62, 10.37, 14.52], [5.03, 4.68, 14.59], [3.33, 5.73, 15.82], [0.0, 11.48, 15.82], [1.62, 6.79, 17.05], [5.03, 1.1, 17.12], [3.32, 9.55, 17.16], [3.11, 3.82, 17.17], [6.43, 9.56, 17.18], [6.65, 3.83, 17.19], [1.71, 0.8, 17.23], [4.95, 6.59, 17.3], [0.0, 7.65, 18.53], [3.33, 1.91, 18.53], [1.71, 8.71, 19.75], [4.95, 3.02, 19.83], [0.0, 11.47, 19.87], [0.22, 5.73, 19.88], [3.54, 11.48, 19.88], [3.33, 5.75, 19.89], [1.62, 2.71, 19.93], [5.03, 8.51, 20.01], [3.33, 9.56, 21.23], [0.0, 3.82, 21.23], [1.62, 10.62, 22.46], [5.03, 4.93, 22.53], [3.32, 1.9, 22.57], [3.11, 7.65, 22.58], [6.43, 1.91, 22.59], [6.65, 7.66, 22.6], [1.71, 4.63, 22.64], [4.95, 10.42, 22.71], [0.0, 11.48, 23.94], [3.33, 5.74, 23.94], [1.65, 1.0, 25.37], [4.9, 6.82, 25.31], [0.01, 3.81, 25.2], [0.19, 9.48, 25.08], [3.5, 3.75, 25.28], [3.33, 9.57, 25.2], [1.59, 6.48, 25.34], [4.98, 0.77, 25.48], [3.37, 1.91, 26.77], [0.02, 7.71, 26.5], [1.72, 3.06, 28.12], [5.21, 9.02, 27.9], [3.38, 5.53, 27.81], [3.2, 0.17, 28.38], [6.48, 5.8, 28.0], [0.07, 0.17, 27.98], [1.71, 8.81, 27.74], [5.2, 2.92, 27.95], [0.03, 3.89, 29.22], [3.38, 9.54, 29.1], [0.7, 4.92, 31.09], [6.64, 7.69, 30.09], [3.27, 7.45, 29.94], [0.78, 10.37, 30.99], [0.23, 4.65, 51.08], [0.64, 1.23, 50.62], [4.88, 3.59, 50.07], [2.85, 1.95, 49.45], [6.19, 2.21, 49.44], [0.97, 3.65, 48.83], [5.38, 1.51, 47.84], [5.08, 4.61, 47.65], [1.75, 4.48, 47.3], [2.61, 0.43, 47.31], [3.11, 3.28, 46.45], [3.98, 1.57, 46.42], [0.66, 1.77, 46.05], [0.38, 4.4, 45.81], [4.79, 0.73, 44.9], [2.85, 4.72, 44.27], [6.18, 5.15, 44.27], [0.92, 0.73, 43.63], [5.37, 4.39, 42.71], [5.08, 1.76, 42.48], [1.75, 1.58, 42.13], [2.59, 3.28, 42.11], [3.11, 0.4, 41.26], [3.97, 4.44, 41.24], [0.65, 4.64, 40.88], [0.37, 1.52, 40.65], [4.79, 3.6, 39.74], [2.85, 1.85, 39.1], [6.18, 2.28, 39.1], [0.92, 3.6, 38.47], [5.37, 1.52, 37.54], [5.08, 4.63, 37.31], [1.75, 4.45, 36.96], [2.59, 0.41, 36.94], [3.09, 3.25, 36.13], [4.01, 1.61, 36.08], [0.63, 1.79, 35.76], [0.38, 4.31, 35.46], [4.85, 0.96, 34.45], [2.8, 4.69, 33.93], [6.1, 5.03, 33.95], [0.92, 0.7, 32.8], [5.42, 4.32, 32.25], [5.28, 1.8, 31.77], [2.02, 1.68, 31.61], [2.49, 3.46, 31.52], [3.21, 0.57, 30.61], [3.93, 4.75, 30.82], [0.23, 10.39, 51.08], [0.64, 6.97, 50.62], [4.88, 9.33, 50.07], [2.85, 7.69, 49.45], [6.19, 7.95, 49.44], [0.97, 9.39, 48.83], [5.38, 7.25, 47.84], [5.08, 10.35, 47.65], [1.75, 10.22, 47.3], [2.61, 6.18, 47.31], [3.11, 9.02, 46.45], [3.98, 7.31, 46.42], [0.66, 7.51, 46.05], [0.38, 10.14, 45.81], [4.79, 6.47, 44.9], [2.85, 10.47, 44.27], [6.18, 10.89, 44.27], [0.92, 6.47, 43.63], [5.37, 10.13, 42.71], [5.08, 7.5, 42.48], [1.75, 7.32, 42.13], [2.59, 9.02, 42.11], [3.11, 6.14, 41.26], [3.97, 10.18, 41.24], [0.65, 10.38, 40.88], [0.37, 7.26, 40.65], [4.79, 9.34, 39.74], [2.85, 7.59, 39.1], [6.18, 8.02, 39.1], [0.92, 9.34, 38.47], [5.37, 7.26, 37.54], [5.08, 10.37, 37.31], [1.75, 10.19, 36.96], [2.59, 6.15, 36.94], [3.12, 9.04, 36.01], [3.95, 7.31, 36.14], [0.68, 7.48, 35.78], [0.38, 10.26, 35.36], [4.74, 6.19, 34.8], [2.83, 10.74, 34.04], [6.15, 11.05, 33.86], [0.76, 6.46, 33.45], [5.4, 10.42, 32.2], [4.93, 7.78, 32.83], [1.44, 7.56, 32.01], [2.61, 9.21, 32.03], [3.06, 6.26, 31.75], [3.95, 10.22, 30.89]], "relaxed_positions_A": [[5.4, 5.03, 6.72], [2.93, 7.65, 6.52], [6.51, 7.64, 6.61], [5.4, 10.34, 6.54], [6.63, 11.4, 7.91], [3.45, 5.81, 7.78], [1.7, 1.02, 8.67], [4.79, 7.08, 9.17], [6.56, 3.7, 9.21], [0.45, 9.51, 9.03], [3.51, 3.98, 9.22], [3.44, 9.74, 9.06], [1.38, 6.29, 8.93], [5.17, 0.86, 9.29], [3.3, 1.93, 10.35], [0.04, 7.64, 10.46], [1.58, 2.89, 11.62], [5.19, 8.86, 11.78], [3.32, 5.71, 11.79], [3.07, 11.46, 11.69], [6.44, 5.73, 11.77], [0.03, 0.03, 11.87], [1.83, 8.36, 11.76], [4.95, 2.76, 11.88], [0.0, 3.82, 13.11], [3.33, 9.56, 13.11], [1.71, 4.88, 14.34], [4.95, 10.67, 14.41], [0.0, 7.64, 14.45], [0.22, 1.9, 14.46], [3.54, 7.65, 14.47], [3.33, 1.92, 14.48], [1.62, 10.37, 14.52], [5.03, 4.68, 14.59], [3.33, 5.73, 15.82], [0.0, 11.48, 15.82], [1.62, 6.79, 17.05], [5.03, 1.1, 17.12], [3.32, 9.55, 17.16], [3.11, 3.82, 17.17], [6.43, 9.56, 17.18], [6.65, 3.83, 17.19], [1.71, 0.8, 17.23], [4.95, 6.59, 17.3], [0.0, 7.65, 18.53], [3.33, 1.91, 18.53], [1.71, 8.71, 19.75], [4.95, 3.02, 19.83], [0.0, 11.47, 19.87], [0.22, 5.73, 19.88], [3.54, 11.48, 19.88], [3.33, 5.75, 19.89], [1.62, 2.71, 19.93], [5.03, 8.51, 20.01], [3.33, 9.56, 21.23], [0.0, 3.82, 21.23], [1.62, 10.62, 22.46], [5.03, 4.93, 22.53], [3.32, 1.9, 22.57], [3.11, 7.65, 22.58], [6.43, 1.91, 22.59], [6.65, 7.66, 22.6], [1.71, 4.63, 22.64], [4.95, 10.42, 22.71], [0.0, 11.48, 23.94], [3.33, 5.74, 23.94], [1.66, 0.97, 25.34], [4.91, 6.8, 25.3], [-0.01, 3.81, 25.24], [0.18, 9.47, 25.07], [3.46, 3.74, 25.24], [3.33, 9.55, 25.22], [1.57, 6.5, 25.31], [4.99, 0.8, 25.47], [3.33, 1.91, 26.75], [0.01, 7.72, 26.52], [1.56, 3.03, 28.0], [5.21, 9.08, 27.87], [3.3, 5.54, 27.84], [3.19, 0.2, 28.4], [6.52, 5.83, 28.03], [0.06, 0.2, 28.04], [1.72, 8.79, 27.77], [5.1, 2.95, 27.94], [-0.07, 3.92, 29.22], [3.39, 9.57, 29.09], [0.39, 4.85, 31.17], [6.61, 7.73, 30.13], [3.45, 7.52, 29.98], [0.83, 10.34, 31.0], [0.33, 4.7, 51.12], [0.74, 1.28, 50.67], [4.98, 3.64, 50.11], [2.96, 2.0, 49.49], [6.29, 2.26, 49.49], [1.07, 3.7, 48.87], [5.48, 1.57, 47.88], [5.18, 4.67, 47.69], [1.85, 4.53, 47.34], [2.71, 0.49, 47.36], [3.21, 3.33, 46.49], [4.08, 1.62, 46.46], [0.76, 1.82, 46.09], [0.49, 4.45, 45.85], [4.89, 0.78, 44.95], [2.95, 4.78, 44.31], [6.28, 5.2, 44.31], [1.03, 0.78, 43.68], [5.47, 4.44, 42.75], [5.18, 1.81, 42.52], [1.85, 1.63, 42.18], [2.69, 3.34, 42.16], [3.21, 0.45, 41.31], [4.07, 4.5, 41.29], [0.75, 4.69, 40.93], [0.47, 1.58, 40.69], [4.89, 3.65, 39.78], [2.95, 1.91, 39.15], [6.28, 2.33, 39.14], [1.03, 3.65, 38.51], [5.47, 1.57, 37.58], [5.18, 4.68, 37.36], [1.85, 4.5, 37.01], [2.69, 0.46, 36.99], [3.19, 3.31, 36.14], [4.09, 1.65, 36.11], [0.72, 1.85, 35.74], [0.46, 4.35, 35.63], [4.91, 0.91, 34.52], [2.99, 4.64, 33.8], [6.25, 5.06, 34.1], [0.99, 0.67, 32.81], [5.53, 4.1, 32.64], [5.28, 1.79, 31.86], [1.96, 1.66, 31.49], [2.31, 3.48, 31.41], [3.25, 0.55, 30.66], [3.23, 4.74, 30.2], [0.33, 10.44, 51.12], [0.74, 7.02, 50.67], [4.98, 9.38, 50.11], [2.96, 7.74, 49.49], [6.29, 8.01, 49.49], [1.07, 9.45, 48.87], [5.48, 7.31, 47.88], [5.18, 10.41, 47.69], [1.85, 10.27, 47.34], [2.71, 6.23, 47.36], [3.21, 9.07, 46.49], [4.08, 7.37, 46.46], [0.76, 7.56, 46.09], [0.49, 10.19, 45.85], [4.89, 6.52, 44.95], [2.95, 10.52, 44.31], [6.28, 10.95, 44.31], [1.03, 6.53, 43.68], [5.47, 10.18, 42.75], [5.18, 7.56, 42.52], [1.85, 7.37, 42.18], [2.69, 9.08, 42.16], [3.21, 6.19, 41.31], [4.07, 10.24, 41.29], [0.75, 10.43, 40.93], [0.47, 7.32, 40.69], [4.89, 9.39, 39.78], [2.95, 7.65, 39.15], [6.28, 8.07, 39.14], [1.03, 9.4, 38.51], [5.47, 7.31, 37.58], [5.18, 10.43, 37.36], [1.85, 10.24, 37.01], [2.69, 6.21, 36.99], [3.23, 9.09, 36.07], [4.04, 7.36, 36.18], [0.78, 7.52, 35.8], [0.47, 10.28, 35.43], [4.84, 6.26, 34.86], [2.92, 10.71, 34.01], [6.24, 11.04, 33.9], [0.9, 6.46, 33.5], [5.44, 10.38, 32.29], [4.95, 7.77, 32.85], [1.49, 7.47, 31.95], [2.71, 9.14, 31.99], [3.1, 6.16, 31.61], [4.05, 10.23, 30.88]], "largest_force_eV_per_A": 0.033}, "notes_on_the_results": {"warnings": ["Ca₃SiO's bare levels, and so the dipole, are those of its partly filled plane, and may be far from a real surface's. So may the line-up, where the crystals hardly bond.", "The slab of BaZnO₂ carries a field, by which its levels are put 0.32 eV lower at the interface than in its middle. The values are less sure for that.", "In r²SCAN's narrower gaps the two crystals' bands overlap, so charge that passes between them may make the offsets too small.", "The joined cell has rearranged, moving an atom of Ca in Ca₃SiO by 1.4 Å, and another search could end elsewhere.", "The crystals have begun to react or mix, and the values include that. These atoms have lost at least half of their shortest bonds to their own crystal, and are bonded to the other: 1 Ca of Ca₃SiO (from O to O) and 1 O of BaZnO₂ (from Zn to Ca)."]}, "run_times": ["structure search with the learned potential PET-MAD and D3 (186 atoms): 952 s on 16 vCPUs (AMD EPYC).", "r²SCAN+rVV10 potentials and edges of a bulk crystal in our DFT code, 2 runs (12 to 20 atoms): 6 to 10 s each on 16 vCPUs (AMD EPYC, Intel Xeon).", "HSE06 band edges of a bulk crystal in our DFT code (20 atoms): 9 s on 60 vCPUs (AMD EPYC).", "HSE06 band edges of a bulk crystal in our DFT code (12 atoms): 13 s on 16 vCPUs (AMD EPYC).", "r²SCAN+rVV10 relaxation of a slab in our DFT code, 3 runs (186 atoms): 3,357 to 6,528 s each on 16 vCPUs (AMD EPYC, Intel Xeon).", "r²SCAN+rVV10 single point of a slab in our DFT code, 2 runs (186 atoms): 1,097 to 1,124 s each on 16 vCPUs (AMD EPYC).", "r²SCAN+rVV10 relaxation of a slab in our DFT code, 6 runs (90 to 186 atoms): 126 to 1,751 s each on 16 vCPUs (AMD EPYC, Intel Xeon).", "r²SCAN+rVV10 single point of a slab in our DFT code, 6 runs (90 to 186 atoms): 69 to 323 s each on 16 vCPUs (AMD EPYC, Intel Xeon)."]}